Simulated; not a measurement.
{"series": "Ag at the grain boundaries of Rh (fcc)", "what_changes": "the boundary", "about": "These values are gathered from the members' own records, and the series may have further members that aren't given here. A pair of members is compared in the methods that have both. The methods disagree on it if two put it in opposite orders, each by more than any stated margin, and it's otherwise too close to tell if one is within that margin. Signs are counted likewise. A percentage is null where the mean size is within the margin. Agreement between methods doesn't show that they're right.", "quantities": [{"quantity": "segregation energy, in eV: the guest's lowest form at the boundary less its lowest in the bulk, so negative where it's bound", "methods_and_checks": ["r²SCAN relaxations, from a learned potential's search, with the other methods as single points on those structures, scaled to their own lattices. They're at 0 K, with one guest in a small periodic cell. In our tests on 14 cases in metals, twice the area moved the lowest segregation energy by 0.04 eV on average (6% of the mean size, and at most 0.20 eV), and the change in the work of separation by 0.05 eV on average (5% of the mean size, and at most 0.39 eV). Harder searches on other potentials found a form over 0.05 eV lower, in the bulk or at the boundary, in none of 40 random cases, and on the faces in 1 of 40. This sort missed its lab check, of segregation energies in metals. Differences between guests' enthalpies in one metal were off by 0.43 eV, or 139% of their measured size. The median of three of our higher-energy boundaries stood for a polycrystal. Ours is the lowest site's energy at 0 K, while a measurement is made hot, and averages over many sites."], "members": [{"member": "Σ3 (111)[1-10] symmetric tilt boundary", "r²SCAN": -0.09, "PBEsol": -0.09, "RPBE": -0.08}, {"member": "Σ11 (113)[1-10] symmetric tilt boundary", "r²SCAN": -0.37, "PBEsol": -0.35, "RPBE": -0.34}, {"member": "Σ3 (112)[1-10] symmetric tilt boundary", "r²SCAN": -0.38, "PBEsol": -0.37, "RPBE": -0.36}, {"member": "Σ9 (221)[1-10] symmetric tilt boundary", "r²SCAN": -0.35, "PBEsol": -0.33, "RPBE": -0.32}, {"member": "Σ5 (001) twist boundary", "r²SCAN": -0.71, "PBEsol": -0.69, "RPBE": -0.67}, {"member": "Σ9 (114)[1-10] symmetric tilt boundary", "r²SCAN": -0.8, "PBEsol": -0.75, "RPBE": -0.74}, {"member": "Σ7 (321)[-111] symmetric tilt boundary", "r²SCAN": -0.3, "PBEsol": -0.3, "RPBE": -0.29}, {"member": "Σ5 (210)[001] symmetric tilt boundary", "r²SCAN": -0.81, "PBEsol": -0.79, "RPBE": -0.78}, {"member": "Σ5 (310)[001] symmetric tilt boundary", "r²SCAN": -0.75, "PBEsol": -0.72, "RPBE": -0.71}], "agreement": {"margin": 0.05, "all methods": {"on_each_member's_sign": {"agree": 9, "disagree": 0}, "on_each_pair's_order": {"agree": 28, "disagree": 0, "too_close_to_tell": 8}}, "PBEsol against r²SCAN": {"on_each_member's_sign": {"agree": 9, "disagree": 0}, "on_each_pair's_order": {"agree": 28, "disagree": 0, "too_close_to_tell": 8}, "mean_difference": 0.0189, "mean_absolute_difference_as_percent_of_the_mean_size": 3.7, "mean_absolute_difference_in_changes_between_members_as_percent_of_their_mean_size": 5.6}, "RPBE against r²SCAN": {"on_each_member's_sign": {"agree": 9, "disagree": 0}, "on_each_pair's_order": {"agree": 28, "disagree": 0, "too_close_to_tell": 8}, "mean_difference": 0.03, "mean_absolute_difference_as_percent_of_the_mean_size": 5.9, "mean_absolute_difference_in_changes_between_members_as_percent_of_their_mean_size": 6.0}}}, {"quantity": "change in the ideal work of separation, in eV for each guest, when the boundary is parted into two free faces, with the guest in its lowest form on or just under either face", "methods_and_checks": ["r²SCAN relaxations, from a learned potential's search, with the other methods as single points on those structures, scaled to their own lattices. They're at 0 K, with one guest in a small periodic cell. In our tests on 14 cases in metals, twice the area moved the lowest segregation energy by 0.04 eV on average (6% of the mean size, and at most 0.20 eV), and the change in the work of separation by 0.05 eV on average (5% of the mean size, and at most 0.39 eV). Harder searches on other potentials found a form over 0.05 eV lower, in the bulk or at the boundary, in none of 40 random cases, and on the faces in 1 of 40. This sort passed its lab check, of the sign of a guest's effect on cohesion in metals. Most of those measurements are loose, and the size of the change is unchecked."], "members": [{"member": "Σ3 (111)[1-10] symmetric tilt boundary", "note": "In r²SCAN, on the faces, the cell without the guest is magnetic, which may be an artefact.", "r²SCAN": -0.98, "PBEsol": -0.97, "RPBE": -0.96}, {"member": "Σ11 (113)[1-10] symmetric tilt boundary", "r²SCAN": -1.06, "PBEsol": -1.08, "RPBE": -1.14}, {"member": "Σ3 (112)[1-10] symmetric tilt boundary", "r²SCAN": -1.09, "PBEsol": -1.12, "RPBE": -1.09}, {"member": "Σ9 (221)[1-10] symmetric tilt boundary", "note": "In r²SCAN, on the faces, the cell without the guest is magnetic, which may be an artefact.", "r²SCAN": -1.09, "PBEsol": -1.14, "RPBE": -1.11}, {"member": "Σ5 (001) twist boundary", "r²SCAN": -0.65, "PBEsol": -0.64, "RPBE": -0.64}, {"member": "Σ9 (114)[1-10] symmetric tilt boundary", "note": "In r²SCAN, on the faces, the cell without the guest is magnetic, which may be an artefact. So its faces are metastable, and the value of a guest that disturbs them is unsure by up to about 0.5 eV.", "r²SCAN": -0.75, "PBEsol": -0.82, "RPBE": -0.79}, {"member": "Σ7 (321)[-111] symmetric tilt boundary", "note": "In r²SCAN, on the faces, the cell without the guest is magnetic, which may be an artefact.", "r²SCAN": -1.35, "PBEsol": -1.43, "RPBE": -1.38}, {"member": "Σ5 (210)[001] symmetric tilt boundary", "note": "In r²SCAN, on the faces, the cell without the guest is magnetic, which may be an artefact.", "r²SCAN": -0.88, "PBEsol": -0.94, "RPBE": -0.89}, {"member": "Σ5 (310)[001] symmetric tilt boundary", "r²SCAN": -0.93, "PBEsol": -0.98, "RPBE": -0.94}], "agreement": {"margin": 0.05, "all methods": {"on_each_member's_sign": {"agree": 9, "disagree": 0}, "on_each_pair's_order": {"agree": 30, "disagree": 0, "too_close_to_tell": 6}}, "PBEsol against r²SCAN": {"on_each_member's_sign": {"agree": 9, "disagree": 0}, "on_each_pair's_order": {"agree": 30, "disagree": 0, "too_close_to_tell": 6}, "mean_difference": -0.0378, "mean_absolute_difference_as_percent_of_the_mean_size": 4.3, "mean_absolute_difference_in_changes_between_members_as_percent_of_their_mean_size": 16.0}, "RPBE against r²SCAN": {"on_each_member's_sign": {"agree": 9, "disagree": 0}, "on_each_pair's_order": {"agree": 31, "disagree": 0, "too_close_to_tell": 5}, "mean_difference": -0.0178, "mean_absolute_difference_as_percent_of_the_mean_size": 2.5, "mean_absolute_difference_in_changes_between_members_as_percent_of_their_mean_size": 14.2}}}]}